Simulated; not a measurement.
{"formula": "YNi4In8", "space_group": "I4/mmm", "property": "plasma frequency and Fermi velocity", "method": {"name": "r²SCAN", "program": "The DFT code and BoltzTraP2 26.3.1", "known_error": "In our tests on 28 metals, its plasma frequencies missed the measured ones by 13% in the median and were mostly too high, most of all in the magnets Fe and FeSn, at 1.7 and 2.6 times the measured."}, "notes": ["BoltzTraP2 interpolated the bands from 236 irreducible k-points. The sums over the Fermi surface are at 300 K, without spin–orbit coupling. The plasma frequency is Drude's, unscreened. All electrons are taken to have one mean free path λ, which isn't calculated. Correlations that make electrons heavier are left out."], "structure": {"cell": {"a": 9.275, "c": 5.597}, "sites": [["Y", "2a", 0, 0, 0], ["Ni", "8f", 0.25, 0.25, 0.25], ["In", "8i", 0.3328, 0, 0], ["In", "8j", 0.2781, 0.5, 0]], "relaxed_in": "r²SCAN", "starting_structure": "a guess, made by putting other elements into a known structure and scaling its cell"}, "values": {"plasma_frequency_eV": 4.02, "rms_fermi_velocity_1e5_m_per_s": 5.42, "resistivity_times_mean_free_path_1e-16_ohm_m2": 18.4, "lowest_plasma_frequency_eV": 3.97, "highest_plasma_frequency_eV": 4.05, "resistivity_times_mean_free_path_along_best_axis_1e-16_ohm_m2": 16.7, "resistivity_times_mean_free_path_along_worst_axis_1e-16_ohm_m2": 19.4}, "ground_state": {"method": "r²SCAN", "program": "dft", "energy_above_hull_meV_per_atom": 106, "magnetic_order": "none"}, "notes_on_the_results": {"notes": ["The plasma frequency is 4.05 eV in the ab plane and 3.97 along c, with a root mean square of 4.02. On their own k-mesh, these sums have 0.39 states per eV and atom at the Fermi level.", "The resistivity times λ is 19.4 × 10⁻¹⁶ Ω m² in the ab plane and 16.7 along c, with a harmonic mean of 18.4."]}, "run_times": {"this_property": ["r²SCAN single point with band energies (13 atoms, 180 k-points, bands at 42 k-points): 30 s on 4 vCPUs (Intel Xeon).", "r²SCAN single point with band energies, 4 runs (13 atoms, 180 k-points): from 12 s (bands at 94 k-points) to 37 s (bands at 320 k-points) on 16 vCPUs (Intel Xeon), summing to 1.8 min.", "BoltzTraP2, band interpolation and Boltzmann transport, 3 runs (13 atoms, 6 bands): from 6 s (42 irreducible k-points) to 7 s (236 irreducible k-points) on 4 vCPUs, summing to 19 s.", "Together these used 32 vCPU-minutes."]}}